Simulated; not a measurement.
{"series": "Diffusion of Zn along grain boundaries of Cu (fcc)", "what_changes": "the boundary", "about": "These values are gathered from the members' own records, and the series may have further members that aren't given here. A pair of members is compared in the methods that have both. The methods disagree on it if two put it in opposite orders, each by more than any stated margin, and it's otherwise too close to tell if one is within that margin. Signs are counted likewise. A percentage is null where the mean size is within the margin. Agreement between methods doesn't show that they're right.", "quantities": [{"quantity": "activation energy in the easiest direction, in eV", "methods_and_checks": ["r²SCAN forms and saddles in the DFT code, from a learned potential's search, with the other methods as single points on those structures, scaled to their own lattices. They're at 0 K, with one defect in a small periodic cell. Each activation energy counts from the lowest state in its own cell, so a boundary that binds the mover can have a higher one than the crystal and still carry more. H, B, C, N and O were made to travel only as interstitials. This sort missed its lab check, of activation energies in metals. Differences between guests in one metal were off by 0.41 eV, or 148% of their measured size. Differences between metals' self-diffusion were off by 0.50 eV, or 54% of their measured size. Most guests' measurements are of the triple product, which includes segregation, and were compared with the route's top over the guest in the perfect crystal. The median of three of our higher-energy boundaries stood for a polycrystal. Each was taken in its easiest direction, though a real polycrystal needs the harder ones too."], "members": [{"member": "Σ3 (111)[1-10] symmetric tilt boundary", "r²SCAN": 1.88, "PBEsol": 1.99, "RPBE": 1.61}, {"member": "Σ11 (113)[1-10] symmetric tilt boundary", "r²SCAN": 1.28, "PBEsol": 1.37, "RPBE": 1.09}, {"member": "Σ3 (112)[1-10] symmetric tilt boundary", "r²SCAN": 1.23, "PBEsol": 1.3, "RPBE": 1.03}, {"member": "Σ9 (114)[1-10] symmetric tilt boundary", "note": "For Zn as an interstitial, or on a site beside an interstitial Cu atom, at the boundary: the host can rebuild around it into a structure that is 0.15 eV lower in r²SCAN, at the relaxations' settings. That was set aside, so its forms here are only metastable, and a route through rebuilt ones might have a lower top.", "r²SCAN": 1.44, "PBEsol": 1.54, "RPBE": 1.23}, {"member": "Σ9 (111)/(-1-15)[1-10] asymmetric tilt boundary", "note": "For Zn in place of Cu, with one Cu vacancy, at the boundary: the host can rebuild around it into a structure that is 1.73 eV lower in r²SCAN, at the relaxations' settings. That was set aside, so its forms here are only metastable, and a route through rebuilt ones might have a lower top. ", "r²SCAN": 1.26, "PBEsol": 1.32, "RPBE": 1.07}, {"member": "Σ27 (115)[1-10] symmetric tilt boundary", "r²SCAN": 1.41, "PBEsol": 1.52, "RPBE": 1.2}, {"member": "Σ11 (332)[1-10] symmetric tilt boundary", "r²SCAN": 1.2, "PBEsol": 1.26, "RPBE": 1.02}, {"member": "Σ5 (001) twist boundary", "r²SCAN": 0.9, "PBEsol": 0.94, "RPBE": 0.74}, {"member": "Σ13 (320)[001] symmetric tilt boundary", "r²SCAN": 0.84, "PBEsol": 0.86, "RPBE": 0.7}, {"member": "Σ9 (221)[1-10] symmetric tilt boundary", "r²SCAN": 0.94, "PBEsol": 0.98, "RPBE": 0.78}, {"member": "Σ19 (331)[1-10] symmetric tilt boundary", "r²SCAN": 1.14, "PBEsol": 1.18, "RPBE": 0.94}, {"member": "Σ13 (431)[-111] symmetric tilt boundary", "note": "For Zn as an interstitial, or on a site beside an interstitial Cu atom, at the boundary: its highest hop along [-111] moves 5 atoms at once, by 9.1 Å in all, in a cell only 9.8 Å wide, so its barrier may depend on that width.", "r²SCAN": 1.35, "PBEsol": 1.44, "RPBE": 1.2}, {"member": "Σ13 (510)[001] symmetric tilt boundary", "r²SCAN": 0.66, "PBEsol": 0.67, "RPBE": 0.6}, {"member": "Σ7 (321)[-111] symmetric tilt boundary", "r²SCAN": 1.08, "PBEsol": 1.11, "RPBE": 0.93}, {"member": "Σ5 (310)[001] symmetric tilt boundary", "r²SCAN": 0.81, "PBEsol": 0.81, "RPBE": 0.72}, {"member": "Σ17 (410)[001] symmetric tilt boundary", "note": "For Zn as an interstitial, or on a site beside an interstitial Cu atom, at the boundary: in this narrow cell it can travel through its periodic image, by a closed row of displaced atoms or by leaving a part of itself behind, which is no lone defect's route. Such forms, and the hops whose proposed paths do so, were set aside. ", "r²SCAN": 0.66, "PBEsol": 0.67, "RPBE": 0.6}, {"member": "Σ5 (210)[001] symmetric tilt boundary", "note": "For Zn in place of Cu, with one Cu vacancy, at the boundary: its highest hop along [001] moves 6 atoms at once, by 6.9 Å in all, in a cell only 8.8 Å wide, so its barrier may depend on that width.", "r²SCAN": 0.85, "PBEsol": 0.83, "RPBE": 0.7}], "agreement": {"margin": 0.05, "all methods": {"on_each_member's_sign": {"agree": 17, "disagree": 0}, "on_each_pair's_order": {"agree": 119, "disagree": 0, "too_close_to_tell": 17}}, "PBEsol against r²SCAN": {"on_each_member's_sign": {"agree": 17, "disagree": 0}, "on_each_pair's_order": {"agree": 125, "disagree": 0, "too_close_to_tell": 11}, "mean_difference": 0.0506, "mean_absolute_difference_as_percent_of_the_mean_size": 4.8, "mean_absolute_difference_in_changes_between_members_as_percent_of_their_mean_size": 12.9}, "RPBE against r²SCAN": {"on_each_member's_sign": {"agree": 17, "disagree": 0}, "on_each_pair's_order": {"agree": 119, "disagree": 0, "too_close_to_tell": 17}, "mean_difference": -0.163, "mean_absolute_difference_as_percent_of_the_mean_size": 14.6, "mean_absolute_difference_in_changes_between_members_as_percent_of_their_mean_size": 16.8}}}, {"quantity": "segregation energy of the lowest state, in eV (negative where it's bound)", "methods_and_checks": ["r²SCAN forms and saddles in the DFT code, from a learned potential's search, with the other methods as single points on those structures, scaled to their own lattices. They're at 0 K, with one defect in a small periodic cell. Each activation energy counts from the lowest state in its own cell, so a boundary that binds the mover can have a higher one than the crystal and still carry more. H, B, C, N and O were made to travel only as interstitials. This sort missed its lab check, of activation energies in metals. Differences between guests in one metal were off by 0.41 eV, or 148% of their measured size. Differences between metals' self-diffusion were off by 0.50 eV, or 54% of their measured size. Most guests' measurements are of the triple product, which includes segregation, and were compared with the route's top over the guest in the perfect crystal. The median of three of our higher-energy boundaries stood for a polycrystal. Each was taken in its easiest direction, though a real polycrystal needs the harder ones too."], "members": [{"member": "Σ3 (111)[1-10] symmetric tilt boundary", "r²SCAN": 0.0, "PBEsol": -0.01, "RPBE": 0.0}, {"member": "Σ11 (113)[1-10] symmetric tilt boundary", "r²SCAN": -0.08, "PBEsol": -0.08, "RPBE": -0.07}, {"member": "Σ3 (112)[1-10] symmetric tilt boundary", "r²SCAN": -0.06, "PBEsol": -0.07, "RPBE": -0.06}, {"member": "Σ9 (114)[1-10] symmetric tilt boundary", "note": "For Zn as an interstitial, or on a site beside an interstitial Cu atom, at the boundary: the host can rebuild around it into a structure that is 0.15 eV lower in r²SCAN, at the relaxations' settings. That was set aside, so its forms here are only metastable, and a route through rebuilt ones might have a lower top.", "r²SCAN": -0.08, "PBEsol": -0.09, "RPBE": -0.07}, {"member": "Σ9 (111)/(-1-15)[1-10] asymmetric tilt boundary", "note": "For Zn in place of Cu, with one Cu vacancy, at the boundary: the host can rebuild around it into a structure that is 1.73 eV lower in r²SCAN, at the relaxations' settings. That was set aside, so its forms here are only metastable, and a route through rebuilt ones might have a lower top. ", "r²SCAN": -0.12, "PBEsol": -0.13, "RPBE": -0.11}, {"member": "Σ27 (115)[1-10] symmetric tilt boundary", "r²SCAN": -0.1, "PBEsol": -0.1, "RPBE": -0.09}, {"member": "Σ11 (332)[1-10] symmetric tilt boundary", "r²SCAN": -0.13, "PBEsol": -0.14, "RPBE": -0.12}, {"member": "Σ5 (001) twist boundary", "r²SCAN": -0.12, "PBEsol": -0.13, "RPBE": -0.11}, {"member": "Σ13 (320)[001] symmetric tilt boundary", "r²SCAN": -0.18, "PBEsol": -0.19, "RPBE": -0.16}, {"member": "Σ9 (221)[1-10] symmetric tilt boundary", "r²SCAN": -0.05, "PBEsol": -0.06, "RPBE": -0.05}, {"member": "Σ19 (331)[1-10] symmetric tilt boundary", "r²SCAN": -0.08, "PBEsol": -0.08, "RPBE": -0.06}, {"member": "Σ13 (431)[-111] symmetric tilt boundary", "note": "For Zn as an interstitial, or on a site beside an interstitial Cu atom, at the boundary: its highest hop along [-111] moves 5 atoms at once, by 9.1 Å in all, in a cell only 9.8 Å wide, so its barrier may depend on that width.", "r²SCAN": -0.19, "PBEsol": -0.2, "RPBE": -0.18}, {"member": "Σ13 (510)[001] symmetric tilt boundary", "r²SCAN": -0.21, "PBEsol": -0.23, "RPBE": -0.2}, {"member": "Σ7 (321)[-111] symmetric tilt boundary", "r²SCAN": -0.13, "PBEsol": -0.15, "RPBE": -0.13}, {"member": "Σ5 (310)[001] symmetric tilt boundary", "r²SCAN": -0.18, "PBEsol": -0.19, "RPBE": -0.17}, {"member": "Σ17 (410)[001] symmetric tilt boundary", "note": "For Zn as an interstitial, or on a site beside an interstitial Cu atom, at the boundary: in this narrow cell it can travel through its periodic image, by a closed row of displaced atoms or by leaving a part of itself behind, which is no lone defect's route. Such forms, and the hops whose proposed paths do so, were set aside. ", "r²SCAN": -0.19, "PBEsol": -0.21, "RPBE": -0.18}, {"member": "Σ5 (210)[001] symmetric tilt boundary", "note": "For Zn in place of Cu, with one Cu vacancy, at the boundary: its highest hop along [001] moves 6 atoms at once, by 6.9 Å in all, in a cell only 8.8 Å wide, so its barrier may depend on that width.", "r²SCAN": -0.16, "PBEsol": -0.17, "RPBE": -0.15}], "agreement": {"margin": 0.05, "all methods": {"on_each_member's_sign": {"agree": 15, "disagree": 0, "too_close_to_tell": 2}, "on_each_pair's_order": {"agree": 69, "disagree": 0, "too_close_to_tell": 67}}, "PBEsol against r²SCAN": {"on_each_member's_sign": {"agree": 15, "disagree": 0, "too_close_to_tell": 2}, "on_each_pair's_order": {"agree": 74, "disagree": 0, "too_close_to_tell": 62}, "mean_difference": -0.01, "mean_absolute_difference_as_percent_of_the_mean_size": 8.3, "mean_absolute_difference_in_changes_between_members_as_percent_of_their_mean_size": 9.0}, "RPBE against r²SCAN": {"on_each_member's_sign": {"agree": 15, "disagree": 0, "too_close_to_tell": 2}, "on_each_pair's_order": {"agree": 69, "disagree": 0, "too_close_to_tell": 67}, "mean_difference": 0.00882, "mean_absolute_difference_as_percent_of_the_mean_size": 7.3, "mean_absolute_difference_in_changes_between_members_as_percent_of_their_mean_size": 8.8}}}, {"quantity": "activation energy in the easiest direction less the perfect crystal's, in eV", "methods_and_checks": ["r²SCAN forms and saddles in the DFT code, from a learned potential's search, with the other methods as single points on those structures, scaled to their own lattices. They're at 0 K, with one defect in a small periodic cell. Each activation energy counts from the lowest state in its own cell, so a boundary that binds the mover can have a higher one than the crystal and still carry more. H, B, C, N and O were made to travel only as interstitials. This sort missed its lab check, of activation energies in metals. Differences between guests in one metal were off by 0.41 eV, or 148% of their measured size. Differences between metals' self-diffusion were off by 0.50 eV, or 54% of their measured size. Most guests' measurements are of the triple product, which includes segregation, and were compared with the route's top over the guest in the perfect crystal. The median of three of our higher-energy boundaries stood for a polycrystal. Each was taken in its easiest direction, though a real polycrystal needs the harder ones too."], "members": [{"member": "Σ3 (111)[1-10] symmetric tilt boundary", "r²SCAN": -0.03, "PBEsol": -0.02, "RPBE": -0.03}, {"member": "Σ11 (113)[1-10] symmetric tilt boundary", "r²SCAN": -0.62, "PBEsol": -0.64, "RPBE": -0.55}, {"member": "Σ3 (112)[1-10] symmetric tilt boundary", "r²SCAN": -0.68, "PBEsol": -0.71, "RPBE": -0.61}, {"member": "Σ9 (114)[1-10] symmetric tilt boundary", "note": "For Zn as an interstitial, or on a site beside an interstitial Cu atom, at the boundary: the host can rebuild around it into a structure that is 0.15 eV lower in r²SCAN, at the relaxations' settings. That was set aside, so its forms here are only metastable, and a route through rebuilt ones might have a lower top.", "r²SCAN": -0.47, "PBEsol": -0.47, "RPBE": -0.41}, {"member": "Σ9 (111)/(-1-15)[1-10] asymmetric tilt boundary", "note": "For Zn in place of Cu, with one Cu vacancy, at the boundary: the host can rebuild around it into a structure that is 1.73 eV lower in r²SCAN, at the relaxations' settings. That was set aside, so its forms here are only metastable, and a route through rebuilt ones might have a lower top. ", "r²SCAN": -0.65, "PBEsol": -0.69, "RPBE": -0.57}, {"member": "Σ27 (115)[1-10] symmetric tilt boundary", "r²SCAN": -0.5, "PBEsol": -0.49, "RPBE": -0.44}, {"member": "Σ11 (332)[1-10] symmetric tilt boundary", "r²SCAN": -0.71, "PBEsol": -0.75, "RPBE": -0.62}, {"member": "Σ5 (001) twist boundary", "r²SCAN": -1.01, "PBEsol": -1.07, "RPBE": -0.9}, {"member": "Σ13 (320)[001] symmetric tilt boundary", "r²SCAN": -1.07, "PBEsol": -1.15, "RPBE": -0.94}, {"member": "Σ9 (221)[1-10] symmetric tilt boundary", "r²SCAN": -0.97, "PBEsol": -1.03, "RPBE": -0.86}, {"member": "Σ19 (331)[1-10] symmetric tilt boundary", "r²SCAN": -0.77, "PBEsol": -0.83, "RPBE": -0.7}, {"member": "Σ13 (431)[-111] symmetric tilt boundary", "note": "For Zn as an interstitial, or on a site beside an interstitial Cu atom, at the boundary: its highest hop along [-111] moves 5 atoms at once, by 9.1 Å in all, in a cell only 9.8 Å wide, so its barrier may depend on that width.", "r²SCAN": -0.56, "PBEsol": -0.57, "RPBE": -0.44}, {"member": "Σ13 (510)[001] symmetric tilt boundary", "r²SCAN": -1.25, "PBEsol": -1.34, "RPBE": -1.04}, {"member": "Σ7 (321)[-111] symmetric tilt boundary", "r²SCAN": -0.83, "PBEsol": -0.9, "RPBE": -0.71}, {"member": "Σ5 (310)[001] symmetric tilt boundary", "r²SCAN": -1.1, "PBEsol": -1.2, "RPBE": -0.92}, {"member": "Σ17 (410)[001] symmetric tilt boundary", "note": "For Zn as an interstitial, or on a site beside an interstitial Cu atom, at the boundary: in this narrow cell it can travel through its periodic image, by a closed row of displaced atoms or by leaving a part of itself behind, which is no lone defect's route. Such forms, and the hops whose proposed paths do so, were set aside. ", "r²SCAN": -1.25, "PBEsol": -1.34, "RPBE": -1.04}, {"member": "Σ5 (210)[001] symmetric tilt boundary", "note": "For Zn in place of Cu, with one Cu vacancy, at the boundary: its highest hop along [001] moves 6 atoms at once, by 6.9 Å in all, in a cell only 8.8 Å wide, so its barrier may depend on that width.", "r²SCAN": -1.05, "PBEsol": -1.18, "RPBE": -0.94}], "agreement": {"margin": 0.05, "all methods": {"on_each_member's_sign": {"agree": 16, "disagree": 0, "too_close_to_tell": 1}, "on_each_pair's_order": {"agree": 120, "disagree": 0, "too_close_to_tell": 16}}, "PBEsol against r²SCAN": {"on_each_member's_sign": {"agree": 16, "disagree": 0, "too_close_to_tell": 1}, "on_each_pair's_order": {"agree": 126, "disagree": 0, "too_close_to_tell": 10}, "mean_difference": -0.0506, "mean_absolute_difference_as_percent_of_the_mean_size": 6.7, "mean_absolute_difference_in_changes_between_members_as_percent_of_their_mean_size": 13.1}, "RPBE against r²SCAN": {"on_each_member's_sign": {"agree": 16, "disagree": 0, "too_close_to_tell": 1}, "on_each_pair's_order": {"agree": 120, "disagree": 0, "too_close_to_tell": 16}, "mean_difference": 0.106, "mean_absolute_difference_as_percent_of_the_mean_size": 13.3, "mean_absolute_difference_in_changes_between_members_as_percent_of_their_mean_size": 16.8}}}, {"quantity": "activation energy of that mover's dilute flux in the easiest direction less the perfect crystal's, in eV (with the segregation energy counted)", "methods_and_checks": ["r²SCAN forms and saddles in the DFT code, from a learned potential's search, with the other methods as single points on those structures, scaled to their own lattices. They're at 0 K, with one defect in a small periodic cell. Each activation energy counts from the lowest state in its own cell, so a boundary that binds the mover can have a higher one than the crystal and still carry more. H, B, C, N and O were made to travel only as interstitials. This sort missed its lab check, of activation energies in metals. Differences between guests in one metal were off by 0.41 eV, or 148% of their measured size. Differences between metals' self-diffusion were off by 0.50 eV, or 54% of their measured size. Most guests' measurements are of the triple product, which includes segregation, and were compared with the route's top over the guest in the perfect crystal. The median of three of our higher-energy boundaries stood for a polycrystal. Each was taken in its easiest direction, though a real polycrystal needs the harder ones too."], "members": [{"member": "Σ3 (111)[1-10] symmetric tilt boundary", "r²SCAN": -0.03, "PBEsol": -0.03, "RPBE": -0.03}, {"member": "Σ11 (113)[1-10] symmetric tilt boundary", "r²SCAN": -0.7, "PBEsol": -0.72, "RPBE": -0.62}, {"member": "Σ3 (112)[1-10] symmetric tilt boundary", "r²SCAN": -0.74, "PBEsol": -0.78, "RPBE": -0.66}, {"member": "Σ9 (114)[1-10] symmetric tilt boundary", "note": "For Zn as an interstitial, or on a site beside an interstitial Cu atom, at the boundary: the host can rebuild around it into a structure that is 0.15 eV lower in r²SCAN, at the relaxations' settings. That was set aside, so its forms here are only metastable, and a route through rebuilt ones might have a lower top.", "r²SCAN": -0.55, "PBEsol": -0.56, "RPBE": -0.48}, {"member": "Σ9 (111)/(-1-15)[1-10] asymmetric tilt boundary", "note": "For Zn in place of Cu, with one Cu vacancy, at the boundary: the host can rebuild around it into a structure that is 1.73 eV lower in r²SCAN, at the relaxations' settings. That was set aside, so its forms here are only metastable, and a route through rebuilt ones might have a lower top. ", "r²SCAN": -0.77, "PBEsol": -0.81, "RPBE": -0.68}, {"member": "Σ27 (115)[1-10] symmetric tilt boundary", "r²SCAN": -0.6, "PBEsol": -0.59, "RPBE": -0.53}, {"member": "Σ11 (332)[1-10] symmetric tilt boundary", "r²SCAN": -0.84, "PBEsol": -0.89, "RPBE": -0.74}, {"member": "Σ5 (001) twist boundary", "r²SCAN": -1.13, "PBEsol": -1.2, "RPBE": -1.01}, {"member": "Σ13 (320)[001] symmetric tilt boundary", "r²SCAN": -1.25, "PBEsol": -1.34, "RPBE": -1.1}, {"member": "Σ9 (221)[1-10] symmetric tilt boundary", "r²SCAN": -1.02, "PBEsol": -1.09, "RPBE": -0.91}, {"member": "Σ19 (331)[1-10] symmetric tilt boundary", "r²SCAN": -0.84, "PBEsol": -0.91, "RPBE": -0.76}, {"member": "Σ13 (431)[-111] symmetric tilt boundary", "note": "For Zn as an interstitial, or on a site beside an interstitial Cu atom, at the boundary: its highest hop along [-111] moves 5 atoms at once, by 9.1 Å in all, in a cell only 9.8 Å wide, so its barrier may depend on that width.", "r²SCAN": -0.75, "PBEsol": -0.77, "RPBE": -0.62}, {"member": "Σ13 (510)[001] symmetric tilt boundary", "r²SCAN": -1.46, "PBEsol": -1.57, "RPBE": -1.24}, {"member": "Σ7 (321)[-111] symmetric tilt boundary", "r²SCAN": -0.96, "PBEsol": -1.05, "RPBE": -0.84}, {"member": "Σ5 (310)[001] symmetric tilt boundary", "r²SCAN": -1.28, "PBEsol": -1.4, "RPBE": -1.09}, {"member": "Σ17 (410)[001] symmetric tilt boundary", "note": "For Zn as an interstitial, or on a site beside an interstitial Cu atom, at the boundary: in this narrow cell it can travel through its periodic image, by a closed row of displaced atoms or by leaving a part of itself behind, which is no lone defect's route. Such forms, and the hops whose proposed paths do so, were set aside. ", "r²SCAN": -1.44, "PBEsol": -1.55, "RPBE": -1.22}, {"member": "Σ5 (210)[001] symmetric tilt boundary", "note": "For Zn in place of Cu, with one Cu vacancy, at the boundary: its highest hop along [001] moves 6 atoms at once, by 6.9 Å in all, in a cell only 8.8 Å wide, so its barrier may depend on that width.", "r²SCAN": -1.22, "PBEsol": -1.35, "RPBE": -1.09}], "agreement": {"margin": 0.05, "all methods": {"on_each_member's_sign": {"agree": 16, "disagree": 0, "too_close_to_tell": 1}, "on_each_pair's_order": {"agree": 124, "disagree": 0, "too_close_to_tell": 12}}, "PBEsol against r²SCAN": {"on_each_member's_sign": {"agree": 16, "disagree": 0, "too_close_to_tell": 1}, "on_each_pair's_order": {"agree": 124, "disagree": 0, "too_close_to_tell": 12}, "mean_difference": -0.0606, "mean_absolute_difference_as_percent_of_the_mean_size": 6.7, "mean_absolute_difference_in_changes_between_members_as_percent_of_their_mean_size": 12.5}, "RPBE against r²SCAN": {"on_each_member's_sign": {"agree": 16, "disagree": 0, "too_close_to_tell": 1}, "on_each_pair's_order": {"agree": 125, "disagree": 0, "too_close_to_tell": 11}, "mean_difference": 0.115, "mean_absolute_difference_as_percent_of_the_mean_size": 12.6, "mean_absolute_difference_in_changes_between_members_as_percent_of_their_mean_size": 15.3}}}]}